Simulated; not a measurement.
{"formula": "RhSi3P3", "space_group": "P2_1", "property": "Raman spectrum", "method": {"name": "harmonic modes at Γ, from force constants, Born charges and Raman tensors by perturbation theory in r²SCAN, with Placzek's formula for a powder's areas at 532 nm and 300 K, off resonance", "program": "The DFT code, with our own scripts for the modes, their symmetries and their areas", "known_error": "In our tests on 40 insulators, half of 110 measured Raman lines were met within 1.4%, and nine in ten within 7%; the line of largest area was the one that is measured strongest in 8 of 10 crystals (whose spectra we took from memory), and no efficiency was set against a measured one."}, "notes": ["Strongest means of largest area. Widths aren't calculated, and a narrow line may stand taller.", "Only a few kinds of bond are examined in naming a mode's motion, so it may also stretch others.", "Stability away from Γ wasn't calculated.", "The remaining notes are on the crystal's structure and ground state.", "The gap in r²SCAN is typically 20 to 30% too narrow, by our tests."], "caution": "Some of these results are doubtful; see the notes after them.", "values": {"lines_allowed_by_symmetry": 81, "strongest_line_cm-1": 336, "strongest_line_percent_of_area": 7, "strongest_line_efficiency_1e-9_per_cm_per_sr": 660, "total_efficiency_1e-9_per_cm_per_sr": 8900, "lines": [{"frequency_cm-1": 107, "symmetry": "A", "area_percent_of_strongest": 19, "kinetic_energy_and_motion": "Rh 37%, P 32%, Si 31%"}, {"frequency_cm-1": 108, "symmetry": "B", "area_percent_of_strongest": 5, "kinetic_energy_and_motion": "Rh 40%, P 30%, Si 30%"}, {"frequency_cm-1": 115, "symmetry": "A", "area_percent_of_strongest": 27, "kinetic_energy_and_motion": "Rh 44%, Si 28%, P 28%"}, {"frequency_cm-1": 116, "symmetry": "B", "area_percent_of_strongest": 2, "kinetic_energy_and_motion": "Rh 46%, Si 28%, P 27%"}, {"frequency_cm-1": 139, "symmetry": "A", "area_percent_of_strongest": 44, "kinetic_energy_and_motion": "Rh 50%, P 27%, Si 23%"}, {"frequency_cm-1": 141, "symmetry": "A", "area_percent_of_strongest": 18, "kinetic_energy_and_motion": "Rh 43%, P 29%, Si 28%"}, {"frequency_cm-1": 145, "symmetry": "B", "area_percent_of_strongest": 2, "kinetic_energy_and_motion": "Rh 58%, P 21%, Si 21%"}, {"frequency_cm-1": 166, "symmetry": "A", "area_percent_of_strongest": 37, "kinetic_energy_and_motion": "Rh 65%, Si 18%, P 17%"}, {"frequency_cm-1": 170, "symmetry": "A", "area_percent_of_strongest": 28, "kinetic_energy_and_motion": "P 36%, Si 33%, Rh 31%"}, {"frequency_cm-1": 171, "symmetry": "B", "area_percent_of_strongest": "<1", "kinetic_energy_and_motion": "Rh 42%, P 29%, Si 29%"}, {"frequency_cm-1": 178, "symmetry": "B", "area_percent_of_strongest": 3, "kinetic_energy_and_motion": "Rh 47%, P 28%, Si 25%"}, {"frequency_cm-1": 185, "symmetry": "A", "area_percent_of_strongest": 33, "kinetic_energy_and_motion": "Si 36%, P 36%, Rh 29%"}, {"frequency_cm-1": 186, "symmetry": "B", "area_percent_of_strongest": 8, "kinetic_energy_and_motion": "P 40%, Si 40%, Rh 20%"}, {"frequency_cm-1": 195, "symmetry": "A", "area_percent_of_strongest": 11, "kinetic_energy_and_motion": "Si 40%, P 35%, Rh 25%"}, {"frequency_cm-1": 198, "symmetry": "A", "area_percent_of_strongest": 93, "kinetic_energy_and_motion": "Si 45%, P 41%"}, {"frequency_cm-1": 201, "symmetry": "B", "area_percent_of_strongest": 3, "kinetic_energy_and_motion": "Si 46%, P 42%"}, {"frequency_cm-1": 211, "symmetry": "A", "area_percent_of_strongest": 4, "kinetic_energy_and_motion": "Si 34%, Rh 33%, P 33%"}, {"frequency_cm-1": 214, "symmetry": "B", "area_percent_of_strongest": 4, "kinetic_energy_and_motion": "P 37%, Si 34%, Rh 29%"}, {"frequency_cm-1": 224, "symmetry": "B", "area_percent_of_strongest": 7, "kinetic_energy_and_motion": "Si 44%, P 38%, Rh 18%"}, {"frequency_cm-1": 225, "symmetry": "A", "area_percent_of_strongest": 24, "kinetic_energy_and_motion": "P 44%, Si 43%"}, {"frequency_cm-1": 230, "symmetry": "A", "area_percent_of_strongest": 19, "kinetic_energy_and_motion": "Si 47%, P 45%"}, {"frequency_cm-1": 230, "symmetry": "B", "area_percent_of_strongest": 6, "kinetic_energy_and_motion": "Si 43%, P 30%, Rh 27%"}, {"frequency_cm-1": 232, "symmetry": "B", "area_percent_of_strongest": 12, "kinetic_energy_and_motion": "Si 42%, P 38%, Rh 20%"}, {"frequency_cm-1": 234, "symmetry": "A", "area_percent_of_strongest": 28, "kinetic_energy_and_motion": "Si 47%, P 38%"}, {"frequency_cm-1": 246, "symmetry": "A", "area_percent_of_strongest": 25, "kinetic_energy_and_motion": "Si 46%, P 46%"}, {"frequency_cm-1": 248, "symmetry": "B", "area_percent_of_strongest": 2, "kinetic_energy_and_motion": "Si 41%, P 39%, Rh 20%"}, {"frequency_cm-1": 250, "symmetry": "B", "area_percent_of_strongest": 1, "kinetic_energy_and_motion": "P 43%, Si 42%"}, {"frequency_cm-1": 254, "symmetry": "B", "area_percent_of_strongest": 19, "kinetic_energy_and_motion": "Si 45%, P 39%, Rh 16%"}, {"frequency_cm-1": 258, "symmetry": "A", "area_percent_of_strongest": 12, "kinetic_energy_and_motion": "Si 47%, P 37%, Rh 16%"}, {"frequency_cm-1": 264, "symmetry": "A", "area_percent_of_strongest": 54, "kinetic_energy_and_motion": "Si 46%, P 43%"}, {"frequency_cm-1": 266, "symmetry": "A", "area_percent_of_strongest": 58, "kinetic_energy_and_motion": "P 47%, Si 40%"}, {"frequency_cm-1": 278, "symmetry": "B", "area_percent_of_strongest": 8, "kinetic_energy_and_motion": "P 45%, Si 43%"}, {"frequency_cm-1": 279, "symmetry": "A", "area_percent_of_strongest": 9, "kinetic_energy_and_motion": "Si 39%, P 38%, Rh 23%"}, {"frequency_cm-1": 281, "symmetry": "B", "area_percent_of_strongest": 2, "kinetic_energy_and_motion": "P 49%, Si 43%"}, {"frequency_cm-1": 288, "symmetry": "B", "area_percent_of_strongest": "<1", "kinetic_energy_and_motion": "Si 46%, P 40%"}, {"frequency_cm-1": 291, "symmetry": "A", "area_percent_of_strongest": 16, "kinetic_energy_and_motion": "P 54%, Si 26%, Rh 20%"}, {"frequency_cm-1": 303, "symmetry": "B", "area_percent_of_strongest": "<1", "kinetic_energy_and_motion": "P 52%, Si 25%, Rh 22%"}, {"frequency_cm-1": 312, "symmetry": "B", "area_percent_of_strongest": 5, "kinetic_energy_and_motion": "P 63%, Si 25%"}, {"frequency_cm-1": 312, "symmetry": "A", "area_percent_of_strongest": 15, "kinetic_energy_and_motion": "P 63%, Si 29%"}, {"frequency_cm-1": 314, "symmetry": "A", "area_percent_of_strongest": 60, "kinetic_energy_and_motion": "P 74%, Si 17%"}, {"frequency_cm-1": 319, "symmetry": "B", "area_percent_of_strongest": "<1", "kinetic_energy_and_motion": "P 55%, Si 29%, Rh 16%"}, {"frequency_cm-1": 324, "symmetry": "A", "area_percent_of_strongest": 71, "kinetic_energy_and_motion": "P 67%, Rh 17%, Si 16%"}, {"frequency_cm-1": 334, "symmetry": "B", "area_percent_of_strongest": 2, "kinetic_energy_and_motion": "P 75%, Si 17%"}, {"frequency_cm-1": 336, "symmetry": "A", "area_percent_of_strongest": 100, "kinetic_energy_and_motion": "Si 71%, P 26%; stretches Rh–Si"}, {"frequency_cm-1": 342, "symmetry": "B", "area_percent_of_strongest": 8, "kinetic_energy_and_motion": "Si 58%, P 34%; stretches Si–P"}, {"frequency_cm-1": 350, "symmetry": "A", "area_percent_of_strongest": 25, "kinetic_energy_and_motion": "Si 65%, P 28%; stretches Rh–Si"}, {"frequency_cm-1": 361, "symmetry": "A", "area_percent_of_strongest": 28, "kinetic_energy_and_motion": "P 89%"}, {"frequency_cm-1": 362, "symmetry": "B", "area_percent_of_strongest": 2, "kinetic_energy_and_motion": "P 91%"}, {"frequency_cm-1": 381, "symmetry": "B", "area_percent_of_strongest": 7, "kinetic_energy_and_motion": "P 50%, Si 48%; stretches Si–P"}, {"frequency_cm-1": 386, "symmetry": "B", "area_percent_of_strongest": 8, "kinetic_energy_and_motion": "Si 78%, P 18%; stretches Rh–Si"}, {"frequency_cm-1": 397, "symmetry": "A", "area_percent_of_strongest": 9, "kinetic_energy_and_motion": "Si 57%, P 40%; stretches Si–P"}, {"frequency_cm-1": 403, "symmetry": "A", "area_percent_of_strongest": 31, "kinetic_energy_and_motion": "Si 54%, P 45%; stretches Si–P"}, {"frequency_cm-1": 404, "symmetry": "B", "area_percent_of_strongest": 1, "kinetic_energy_and_motion": "P 50%, Si 49%; stretches Si–P"}, {"frequency_cm-1": 412, "symmetry": "A", "area_percent_of_strongest": 16, "kinetic_energy_and_motion": "Si 53%, P 47%; stretches Si–P"}, {"frequency_cm-1": 415, "symmetry": "B", "area_percent_of_strongest": "<1", "kinetic_energy_and_motion": "Si 52%, P 48%; stretches Si–P"}, {"frequency_cm-1": 421, "symmetry": "B", "area_percent_of_strongest": "<1", "kinetic_energy_and_motion": "Si 52%, P 47%; stretches Si–P"}, {"frequency_cm-1": 427, "symmetry": "B", "area_percent_of_strongest": "<1", "kinetic_energy_and_motion": "Si 52%, P 46%; stretches Si–P"}, {"frequency_cm-1": 428, "symmetry": "A", "area_percent_of_strongest": 5, "kinetic_energy_and_motion": "Si 52%, P 48%; stretches Si–P"}, {"frequency_cm-1": 432, "symmetry": "B", "area_percent_of_strongest": 6, "kinetic_energy_and_motion": "Si 51%, P 47%; stretches Si–P"}, {"frequency_cm-1": 433, "symmetry": "A", "area_percent_of_strongest": 9, "kinetic_energy_and_motion": "Si 54%, P 44%; stretches Si–P"}, {"frequency_cm-1": 434, "symmetry": "A", "area_percent_of_strongest": 12, "kinetic_energy_and_motion": "Si 55%, P 43%; stretches Si–P"}, {"frequency_cm-1": 438, "symmetry": "A", "area_percent_of_strongest": 18, "kinetic_energy_and_motion": "P 51%, Si 48%; stretches Si–P"}, {"frequency_cm-1": 441, "symmetry": "B", "area_percent_of_strongest": 3, "kinetic_energy_and_motion": "Si 56%, P 43%; stretches Si–P"}, {"frequency_cm-1": 442, "symmetry": "A", "area_percent_of_strongest": 45, "kinetic_energy_and_motion": "Si 54%, P 45%; stretches Si–P"}, {"frequency_cm-1": 447, "symmetry": "B", "area_percent_of_strongest": 6, "kinetic_energy_and_motion": "P 51%, Si 48%; stretches Si–P"}, {"frequency_cm-1": 454, "symmetry": "A", "area_percent_of_strongest": 13, "kinetic_energy_and_motion": "Si 56%, P 43%; stretches Si–P"}, {"frequency_cm-1": 457, "symmetry": "B", "area_percent_of_strongest": 5, "kinetic_energy_and_motion": "Si 60%, P 39%; stretches Si–P"}, {"frequency_cm-1": 460, "symmetry": "B", "area_percent_of_strongest": 3, "kinetic_energy_and_motion": "Si 58%, P 41%; stretches Si–P"}, {"frequency_cm-1": 463, "symmetry": "A", "area_percent_of_strongest": 21, "kinetic_energy_and_motion": "Si 56%, P 44%; stretches Si–P"}, {"frequency_cm-1": 470, "symmetry": "A", "area_percent_of_strongest": 7, "kinetic_energy_and_motion": "Si 50%, P 49%; stretches Si–P"}, {"frequency_cm-1": 473, "symmetry": "B", "area_percent_of_strongest": 9, "kinetic_energy_and_motion": "Si 56%, P 44%; stretches Si–P"}, {"frequency_cm-1": 474, "symmetry": "A", "area_percent_of_strongest": 48, "kinetic_energy_and_motion": "Si 58%, P 40%; stretches Si–P"}, {"frequency_cm-1": 479, "symmetry": "B", "area_percent_of_strongest": 2, "kinetic_energy_and_motion": "Si 53%, P 46%; stretches Si–P"}, {"frequency_cm-1": 485, "symmetry": "A", "area_percent_of_strongest": 29, "kinetic_energy_and_motion": "Si 53%, P 47%; stretches Si–P"}, {"frequency_cm-1": 487, "symmetry": "A", "area_percent_of_strongest": 35, "kinetic_energy_and_motion": "Si 53%, P 47%; stretches Si–P"}, {"frequency_cm-1": 490, "symmetry": "B", "area_percent_of_strongest": 7, "kinetic_energy_and_motion": "Si 55%, P 45%; stretches Si–P"}, {"frequency_cm-1": 499, "symmetry": "B", "area_percent_of_strongest": 5, "kinetic_energy_and_motion": "Si 54%, P 46%; stretches Si–P"}, {"frequency_cm-1": 504, "symmetry": "A", "area_percent_of_strongest": 4, "kinetic_energy_and_motion": "Si 57%, P 42%; stretches Si–P"}, {"frequency_cm-1": 507, "symmetry": "A", "area_percent_of_strongest": 12, "kinetic_energy_and_motion": "Si 57%, P 43%; stretches Si–P"}, {"frequency_cm-1": 511, "symmetry": "B", "area_percent_of_strongest": 1, "kinetic_energy_and_motion": "Si 58%, P 40%; stretches Si–P"}, {"frequency_cm-1": 514, "symmetry": "B", "area_percent_of_strongest": 3, "kinetic_energy_and_motion": "Si 56%, P 44%; stretches Si–P"}], "optical_modes_by_where_symmetry_allows_them": {"Raman and infrared": "41A + 40B"}, "mean_electronic_permittivity": 14.94}, "structure": {"cell": {"a": 6.065, "b": 5.865, "c": 13.061, "beta": 90.02}, "sites": [["Rh", "2a", 0.012, 0, 0.3795], ["Rh", "2a", 0.4849, 0.0705, 0.8796], ["Si", "2a", 0.0626, 0.531, 0.9299], ["Si", "2a", 0.0849, 0.3751, 0.4515], ["Si", "2a", 0.1604, 0.5019, 0.1821], ["Si", "2a", 0.3739, 0.9655, 0.715], ["Si", "2a", 0.3719, 0.9456, 0.4279], ["Si", "2a", 0.4683, 0.9487, 0.1727], ["P", "2a", 0.0305, 0.1123, 0.6747], ["P", "2a", 0.1133, 0.1436, 0.9267], ["P", "2a", 0.1304, 0.1136, 0.2111], ["P", "2a", 0.3589, 0.5785, 0.6814], ["P", "2a", 0.4034, 0.6869, 0.9476], ["P", "2a", 0.4386, 0.5535, 0.4301]], "relaxed_in": "r²SCAN", "starting_structure": "a guess, made by putting other elements into another crystal's structure, and relaxing or resizing it with learned potentials"}, "ground_state": {"method": "r²SCAN", "program": "dft", "energy_above_hull_meV_per_atom": 26, "magnetic_order": "none"}, "notes_on_the_results": {"notes": ["The line at 198 cm⁻¹ is 93% as strong as the strongest, so a small error could make them change places.", "In the vibration at 336 cm⁻¹, with the largest move of an atom taken as 0.1 Å, the first-order changes of length include −0.02 to +0.09 Å for Si–P (2.24 to 2.40 Å long, and changing most at 2.40), −0.10 to +0.06 Å for Rh–Si (2.29 to 2.43 Å long, and changing most at 2.40) and −0.02 to +0.02 Å for Rh–P (2.38 to 2.47 Å long, and changing most at 2.47).", "For the three strongest lines, the sites with at least 15% of the kinetic energy are: Si2 (67%) and P6 (16%) in the A line at 336 cm⁻¹; P6 (21%) in the A line at 198 cm⁻¹; P5 (36%) and Rh2 (15%) in the A line at 324 cm⁻¹. An element's sites are numbered in the structure's order.", "With a least direct gap of only 1.65 eV in r²SCAN, the Raman strengths are rough, and in our test a gap of 1.2 eV gave ZnO the wrong strongest line. They grow fast as a gap narrows, so any error in the gap shows in them, and a laser of 2.33 eV that is near the real gap, or above it, gives other strengths, by resonance.", "Polar modes are given at their transverse frequencies, with only the Raman area that is scattered within about 15 cm⁻¹ of those. Their longitudinal and oblique waves scatter at other frequencies, up to 523 cm⁻¹, and are left out of the lines, the total and the shares.", "The remaining notes are on the crystal's structure and ground state.", "The crystal lies 26 meV per atom above another structure of this formula, one from our own calculations in space group Cm."]}, "run_times": {"this_property": ["r²SCAN DFPT Γ-point phonons, permittivity and Born charges with their ground state (28 atoms, 32 k-points, further k-points of its own for the field's response): 7.0 min on 16 vCPUs (Intel Xeon).", "r²SCAN DFPT Raman tensors and χ⁽²⁾ with their ground state (28 atoms, 32 k-points, 108-point k-mesh for the density and further k-points of its own for the field's response): 28 min on 16 vCPUs (Intel Xeon).", "Together these used 9.3 vCPU-hours."]}}